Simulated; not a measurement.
{"formula": "Rb3Nb3O6(BO3)2", "space_group": "P31m", "property": "effective masses", "method": {"name": "r²SCAN without spin–orbit coupling or phonons, as the bare bands' conductivity masses, averaged over each edge's carriers at 300 K", "program": "The DFT code and BoltzTraP2 26.3.1", "known_error": "We have no test on bands as narrow as its holes', whose masses depend strongly on the functional, and whose real carriers often hop as small polarons, while in our tests the electrons' masses of 12 semiconductors were 8% off HSE06's."}, "notes": ["A carrier's mass is the harmonic mean over directions.", "The distance to the next band is the least at one k-point, among the states within 0.1 eV of the edge.", "The remaining notes are on the crystal's structure and ground state.", "In a wide-gap oxide of Ti, V, Nb, Ta, Mo or W, the gap in r²SCAN is typically 0 to 15% below the measured edge of absorption, by our tests."], "caution": "Some of these results are doubtful; see the notes after them.", "structure": {"cell": {"a": 8.85, "c": 4.02}, "sites": [["Rb", "3c", 0.404, 0, 0], ["Nb", "3c", 0.7549, 0, 0.4731], ["B", "2b", "1/3", "2/3", 0.5148], ["O", "3c", 0.1752, 0, 0.5109], ["O", "3c", 0.7404, 0, 0.0186], ["O", "6d", 0.1916, 0.6907, 0.5153]], "relaxed_in": "r²SCAN", "starting_structure": "a guess, made by putting other elements into another crystal's structure, and relaxing or resizing it with learned potentials"}, "values": {"electron_mass_mₑ": 0.83, "electron_masses_by_direction_mₑ": {"in the ab plane": 1.2, "along c": 0.52}, "electron_density_of_states_mass_mₑ": 0.85, "effective_density_of_conduction_states_at_300_K_per_cm3": 2e+19, "conduction_bottom_at": "Γ", "distance_to_the_next_conduction_band_eV": 0.28, "hole_mass_mₑ": 7.2, "hole_masses_by_direction_mₑ": {"in the ab plane": 5.5, "along c": 20}, "hole_density_of_states_mass_mₑ": 13, "effective_density_of_valence_states_at_300_K_per_cm3": 1.2e+21, "valence_top_at": "A", "distance_to_the_next_valence_band_eV": 0.0}, "ground_state": {"method": "r²SCAN", "program": "dft", "energy_above_hull_meV_per_atom": 0, "magnetic_order": "none"}, "notes_on_the_results": {"notes": ["HSE06 puts the valence top at L, so the holes' masses may differ from these."]}, "run_times": {"this_property": ["r²SCAN single point with band energies, 5 runs (20 atoms, 54 k-points): from 14 s (bands at 38 k-points) to 49 s (bands at 320 k-points) on 16 vCPUs (Intel Xeon), summing to 2.7 min.", "BoltzTraP2, band interpolation and Boltzmann transport (20 atoms, 8 bands, 477 irreducible k-points): 5 s on 4 vCPUs (Intel Xeon).", "Together these used 44 vCPU-minutes."]}}